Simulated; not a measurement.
{"title": "Ordered monolayers of R–COOH (R = octyl) on bare WC(0001), ending in W", "method": "Plane-wave PAW DFT in VASP 6.6.1, at 0 K with no vibrations. rev-vdW-DF2 relaxed the structures, and r²SCAN+rVV10, optB88-vdW and BEEF-vdW are single points on those. The three vdW-DFs use VASP's recommended PAW datasets at 500 eV, and r²SCAN+rVV10 harder ones at 600 eV. The single points have real-space projectors, a dipole correction and on a metal a finer mesh of k-points than the relaxations. Smearing is Gaussian, of 0.15 eV on a metal and otherwise 0.03, and energies are extrapolated to none. At each density, rigid molecules with extended chains were packed from random starts, the learned potential PET-MAD-S with D3 relaxed and varied the best of those, and DFT relaxed the lowest few. The free molecule is the lowest of up to four conformers, with its chain extended. A second search on the potential began from the lowest arrangements of the heads and their protons that it had found with ethyl tails. Where a layer seemed to lie too high it had a further start, which was built from a like layer with another tail or on a like face, or came from a longer search on the potential.", "known_errors": "This kind of calculation missed our marks against measured monolayers, each of which was compared at its measured density, or else at the one with the lowest energy per molecule. For 33 layers the change of work function was off by 0.5 to 0.6 eV (69 to 87%, by the functional), mostly too negative, which is about as poor as guessing one value. Only 8 of those were measured from a clean face, and there rev-vdW-DF2 was off by 0.4 eV (56%). The tilts of 22 were off by 23° (109%), mostly too large. The thicknesses of 13 were off by 18%, and the densities of 18 by 19%, both mostly too small. The energies are unchecked. A second, harder search of 55 random layers found a packing over 0.1 eV lower for 3 of them, by up to 0.3 eV (16%). It moved their changes of work function, which depend strongly on the packing, by about 0.14 eV (12%) on average, and by up to 1.6 eV. Finer k-points moved 16 layers' energies by at most 0.02 eV (0.3% on average). The layer is a perfect crystal with at most three molecules in its cell, on a flat face. So small a cell can space the heads unevenly, which overstates a layer's crowding. A real layer has disordered chains, domains and pinholes, and may rebuild the face, as thiolates do on Cu, Ag and Au by binding adatoms. The search started from the stated form of the head, with acidic protons free to move, so another form may be lower. No barrier to forming the layer, or to its falling apart, was calculated. The energies leave out the entropy that a gas loses on binding, and any solvent, so they don't by themselves say which density forms. ", "face": {"name": "bare WC(0001), ending in W", "made": "The slab was cut from the bulk crystal, with 7 atomic layers, and W outermost on both sides. The lowest 3 are held at the bulk's places. It keeps the lattice constants of r²SCAN+rVV10, and was relaxed again in each layer's own cell."}, "molecule": {"formula": "C₉H₁₈O₂", "smiles": "OC(=O)CCCCCCCC", "R": "octyl"}, "equation": "R–COOH → RCOO* + ½ H₂", "notation": "* marks what is on the face, and a negative energy is downhill from the clean face and the gas. A tilt is from the face's normal, and the thickness runs from the clean face's highest atom to each molecule's highest, both other than H, and is averaged over the cell's molecules. The change of work function is that of the vacuum level over the face, against that under the slab.", "layers": [{"molecules_per_nm²": 5.47, "area_per_molecule_Å²": 18.3, "molecules_in_the_cell": 2, "k_points": "6×9", "energy_of_the_equation_per_molecule_eV": {"rev-vdW-DF2": -2.73, "r²SCAN+rVV10": -2.78, "optB88-vdW": -3.06, "BEEF-vdW": -1.91}, "energy_per_area_in_rev-vdW-DF2_eV_per_nm²": -14.9, "change_of_work_function_eV": {"rev-vdW-DF2": -1.24, "r²SCAN+rVV10": -1.41, "optB88-vdW": -1.18, "BEEF-vdW": -1.14}, "work_function_of_the_clean_slab_eV": {"rev-vdW-DF2": 5.11, "r²SCAN+rVV10": 5.15, "optB88-vdW": 5.08, "BEEF-vdW": 5.09}, "tilt_of_each_tail_degrees": [28, 28], "thickness_Å": 11.2, "gauche_bonds_within_the_cell's_tails": 0, "each_molecule's_bonds_to_the_face_Å": ["O–W 2.08, O–W 2.09", "O–W 2.02, O–W 2.03, C–W 2.45, C–W 2.47, C–W 2.54"], "packings_relaxed_with_the_potential": 239, "DFT's_other_packings_above_it_eV_per_molecule": [0.08, 0.08, 0.18], "notes_on_the_results": {"doubts": ["A carboxylate has bent over, and binds through its carbon too, with two single C–O bonds. Its dipole is unlike the upright form's."]}}, {"molecules_per_nm²": 4.55, "area_per_molecule_Å²": 22.0, "molecules_in_the_cell": 1, "k_points": "9×9", "energy_of_the_equation_per_molecule_eV": {"rev-vdW-DF2": -2.63, "r²SCAN+rVV10": -2.66, "optB88-vdW": -2.89, "BEEF-vdW": -1.81}, "energy_per_area_in_rev-vdW-DF2_eV_per_nm²": -12.0, "change_of_work_function_eV": {"rev-vdW-DF2": -0.61, "r²SCAN+rVV10": -0.74, "optB88-vdW": -0.53, "BEEF-vdW": -0.49}, "work_function_of_the_clean_slab_eV": {"rev-vdW-DF2": 5.12, "r²SCAN+rVV10": 5.15, "optB88-vdW": 5.07, "BEEF-vdW": 5.09}, "tilt_of_each_tail_degrees": [35], "thickness_Å": 10.2, "gauche_bonds_within_the_cell's_tails": 0, "each_molecule's_bonds_to_the_face_Å": ["O–W 2.01, O–W 2.03, C–W 2.42, C–W 2.49, C–W 2.55"], "packings_relaxed_with_the_potential": 208, "DFT's_other_packings_above_it_eV_per_molecule": [0.18, 0.19], "notes_on_the_results": {"doubts": ["A carboxylate has bent over, and binds through its carbon too, with two single C–O bonds. Its dipole is unlike the upright form's."]}}, {"molecules_per_nm²": 3.9, "area_per_molecule_Å²": 25.6, "molecules_in_the_cell": 2, "k_points": "4×8", "energy_of_the_equation_per_molecule_eV": {"rev-vdW-DF2": -2.56, "r²SCAN+rVV10": -2.58, "optB88-vdW": -2.84, "BEEF-vdW": -1.93}, "energy_per_area_in_rev-vdW-DF2_eV_per_nm²": -10.0, "change_of_work_function_eV": {"rev-vdW-DF2": -1.37, "r²SCAN+rVV10": -1.55, "optB88-vdW": -1.32, "BEEF-vdW": -1.27}, "work_function_of_the_clean_slab_eV": {"rev-vdW-DF2": 5.13, "r²SCAN+rVV10": 5.15, "optB88-vdW": 5.1, "BEEF-vdW": 5.11}, "tilt_of_each_tail_degrees": [43, 46], "thickness_Å": 9.5, "gauche_bonds_within_the_cell's_tails": 0, "each_molecule's_bonds_to_the_face_Å": ["O–W 2.06, O–W 2.12", "O–W 2.01, O–W 2.04, C–W 2.41, C–W 2.49, C–W 2.59"], "packings_relaxed_with_the_potential": 236, "DFT's_other_packings_above_it_eV_per_molecule": [0.05, 0.16, 0.25], "notes_on_the_results": {"doubts": ["A carboxylate has bent over, and binds through its carbon too, with two single C–O bonds. Its dipole is unlike the upright form's."]}}], "between_the_densities": {"molecules_per_nm²_with_the_lowest_energy_per_molecule": {"rev-vdW-DF2": 5.47, "r²SCAN+rVV10": 5.47, "optB88-vdW": 5.47, "BEEF-vdW": 3.9}, "one_density_is_within_0.05_eV_of_the_lowest_in_every_method": true, "energy_of_each_added_molecule_eV": {"from 3.90 to 4.55 per nm²": {"rev-vdW-DF2": -3.1, "r²SCAN+rVV10": -3.1, "optB88-vdW": -3.2, "BEEF-vdW": -1.1}, "from 4.55 to 5.47 per nm²": {"rev-vdW-DF2": -3.2, "r²SCAN+rVV10": -3.4, "optB88-vdW": -3.9, "BEEF-vdW": -2.4}}, "note": "An added molecule's energy is a small difference between two layers, which magnifies their errors several times."}, "structure_of_one_layer": {"molecules_per_nm²": 4.55, "cell_Å": [[-2.518, -4.361, 0.0], [2.518, -4.361, 0.0], [0.0, 0.0, 42.0]], "atoms_Å": ["W 0.00 -5.81 1.00 held", "C -0.84 -1.45 2.42 held", "W 0.00 -5.81 3.83 held", "C -0.84 -1.45 5.26", "W -0.00 -5.81 6.68", "C -0.84 -1.45 8.13", "W 0.01 -5.82 9.53", "W 0.00 -2.91 1.00 held", "C 1.68 -2.91 2.42 held", "W 0.00 -2.91 3.83 held", "C 1.68 -2.91 5.26", "W 0.00 -2.91 6.68", "C 1.67 -2.90 8.12", "W 0.01 -2.90 9.54", "W 0.00 0.00 1.00 held", "C -0.84 -4.36 2.42 held", "W 0.00 0.00 3.83 held", "C -0.84 -4.36 5.26", "W 0.00 0.00 6.68", "C -0.84 -4.36 8.12", "W 0.00 -0.00 9.50", "O 0.32 -5.90 11.52", "C 1.70 -5.90 11.36", "O 2.31 -7.11 11.55", "C 2.40 -4.73 12.05", "C 1.75 -4.48 13.43", "C 2.30 -3.27 14.17", "C 1.65 -3.08 15.54", "C 2.09 -1.79 16.24", "C 1.44 -1.57 17.60", "C 1.87 -0.27 18.28", "C 1.22 -0.06 19.65", "H 3.47 -4.95 12.16", "H 2.27 -3.73 11.51", "H 0.66 -4.35 13.29", "H 1.90 -5.40 14.03", "H 2.13 -2.36 13.56", "H 3.40 -3.36 14.29", "H 1.88 -3.95 16.19", "H 0.55 -3.07 15.42", "H 3.19 -1.80 16.36", "H 1.86 -0.93 15.58", "H 0.33 -1.58 17.49", "H 1.67 -2.43 18.27", "H 2.97 -0.27 18.38", "H 1.62 0.58 17.61", "H 1.49 -0.88 20.34", "H 0.12 -0.04 19.57", "H 1.54 0.88 20.11"]}, "run_times": ["rev-vdW-DF2 relaxation of a molecule in VASP, with the learned potential PET-MAD-S choosing the steps, 2 runs (29 atoms): 282 to 550 s each on 32 vCPUs (AMD EPYC, Intel Xeon).", "single points of a molecule in VASP, in rev-vdW-DF2, optB88-vdW, BEEF-vdW (29 atoms): 417 s on 32 vCPUs (AMD EPYC).", "single points of a molecule in VASP, in r²SCAN+rVV10 (29 atoms): 352 s on 32 vCPUs (AMD EPYC).", "rev-vdW-DF2 relaxation of a molecule in VASP, with the learned potential PET-MAD-S choosing the steps (2 atoms): 160 s on 8 vCPUs (AMD EPYC).", "single points of a molecule in VASP, in rev-vdW-DF2, optB88-vdW, BEEF-vdW (2 atoms): 206 s on 8 vCPUs (AMD EPYC).", "single points of a molecule in VASP, in r²SCAN+rVV10 (2 atoms): 183 s on 8 vCPUs (AMD EPYC).", "search over packings with the learned potential PET-MAD-S and D3, 12 runs (55 to 105 atoms): 273 to 1,159 s each on 32 vCPUs (AMD EPYC, Intel Xeon).", "rev-vdW-DF2 relaxation in VASP, with the learned potential PET-MAD-S choosing the steps, 8 runs (91 to 105 atoms): 1,734 to 4,461 s each on 32 vCPUs (AMD EPYC, Intel Xeon).", "rev-vdW-DF2 relaxation in VASP, with the learned potential PET-MAD-S choosing the steps, 10 runs (21 to 49 atoms): 730 to 2,363 s each on 16 vCPUs (AMD EPYC, Intel Xeon).", "single points in VASP, in rev-vdW-DF2, optB88-vdW, BEEF-vdW, 3 runs (91 to 105 atoms): 2,705 to 5,457 s each on 32 vCPUs (AMD EPYC, Intel Xeon).", "single points in VASP, in r²SCAN+rVV10, 6 runs (21 to 105 atoms): 2,112 to 6,435 s each on 32 vCPUs (AMD EPYC, Intel Xeon).", "single points in VASP, in rev-vdW-DF2, with spin, 2 runs (91 to 105 atoms): 831 to 1,423 s each on 32 vCPUs (AMD EPYC).", "single points in VASP, in rev-vdW-DF2, optB88-vdW, BEEF-vdW, 5 runs (21 to 49 atoms): 2,379 to 4,394 s each on 16 vCPUs (AMD EPYC).", "search over packings with the learned potential PET-MAD-S and D3, 6 runs (31 to 49 atoms): 94 to 415 s each on 16 vCPUs (AMD EPYC, Intel Xeon).", "single points in VASP, in rev-vdW-DF2, with spin (49 atoms): 761 s on 16 vCPUs (Intel Xeon)."]}